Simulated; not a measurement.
{"formula": "GaZr4S8", "space_group": "F-43m", "property": "plasma frequency and Fermi velocity", "method": {"name": "r²SCAN", "program": "The DFT code and BoltzTraP2 26.3.1", "known_error": "In our tests on 28 metals, its plasma frequencies missed the measured ones by 13% in the median and were mostly too high, most of all in the magnets Fe and FeSn, at 1.7 and 2.6 times the measured."}, "notes": ["BoltzTraP2 interpolated the bands from 73 irreducible k-points. The sums over the Fermi surface are at 300 K, without spin–orbit coupling. The plasma frequency is Drude's, unscreened. All electrons are taken to have one mean free path λ, which isn't calculated. Correlations that make electrons heavier are left out."], "values": {"plasma_frequency_eV": 2.89, "rms_fermi_velocity_1e5_m_per_s": 3.73, "resistivity_times_mean_free_path_1e-16_ohm_m2": 23.5}, "structure": {"cell": {"a": 10.472}, "sites": [["Ga", "4a", 0, 0, 0], ["Zr", "16e", 0.3803, 0.3803, 0.3803], ["S", "16e", 0.1286, 0.1286, 0.1286], ["S", "16e", 0.623, 0.623, 0.623]], "relaxed_in": "r²SCAN", "starting_structure": "a guess, made by putting other elements into another crystal's structure, and relaxing or resizing it with learned potentials"}, "ground_state": {"method": "r²SCAN", "program": "dft", "energy_above_hull_meV_per_atom": 43, "magnetic_order": "none"}, "notes_on_the_results": {"notes": ["On their own k-mesh, these sums have 0.51 states per eV and atom at the Fermi level."]}, "run_times": {"this_property": ["r²SCAN single point with band energies, 2 runs (13 atoms, 6×6×6 k-mesh): 19 s (bands at 20 k-points) and 24 s (bands at 35 k-points) on 4 vCPUs (Intel Xeon).", "r²SCAN single point with band energies, 3 runs (13 atoms, 6×6×6 k-mesh): from 11 s (bands at 73 k-points) to 26 s (bands at 320 k-points) on 16 vCPUs (AMD EPYC), summing to 61 s.", "BoltzTraP2, band interpolation and Boltzmann transport, 3 runs (13 atoms, 4 bands): from 2 s (20 irreducible k-points) to 3 s (73 irreducible k-points) on 4 vCPUs (AMD EPYC), summing to 7 s.", "Together these used 20 vCPU-minutes."]}}